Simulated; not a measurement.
{"formula": "Cs2At2Cl5", "space_group": "C2/m", "property": "relaxed structure and formation energy", "method": {"name": "r²SCAN+rVV10", "program": "our DFT code", "known_error": "On compounds with a large volume per atom in our tests, it missed measured formation enthalpies by 0.06 eV per atom and volumes by 1.7% on average."}, "notes": ["A learned potential took the relaxation's first steps, and DFT finished it. No distortion of lower symmetry was looked for, except any that an order of spins or orbitals brings, so the crystal may be unstable against one.", "The values with spin–orbit coupling rest on a further run, with no atom moved. All the others leave it out. In our tests on six compounds, our DFT code and VASP differed by 0.01 eV per atom on average in the coupling's effect on the formation energy.", "The hull is built from a list of measured and predicted phases of these elements, in the same method. Most of those were relaxed by a learned potential and then loosely by DFT, which in a few left the potential's cell as it was.", "The states at the Fermi level are averaged over about 0.1 eV.", "A label such as Cl1 counts that element's sites, in the structure's order.", "The formation energy is relative to bcc Cs, solid At₂ (a calculated form, as the solid has never been made) and Cl₂ molecules.", "Our list of phases has no other structure of this formula, so none was compared.", "Nearly all the compounds of At from which the hull is built are copies of like elements' compounds, so a missing competing phase is likelier than usual.", "Spin–orbit coupling, left out unless a result names it, is strong in At. In our r²SCAN tests it raised four astatides' formation energies by 0.2 eV per At atom, lowered KAtF₄'s by as much, and narrowed the astatides' gaps by up to 0.9 eV.", "Astatine has no stable isotope, so this crystal is radioactive."], "values": {"formation_energy_eV_per_atom": -1.26, "energy_above_hull_meV_per_atom": 79, "band_gap_eV": 0.0, "states_at_fermi_level_per_eV_per_atom": 0.3, "unenhanced_sommerfeld_coefficient_mJ_per_K2_per_mol_of_atoms": 0.71, "density_g_per_cm3": 4.39, "volume_Å3_per_atom": 36.24, "magnetic_order": "none", "list_of_orders": [{"order": "spins opposed in all of the Cl1–Cl1 pairs at 8.72 Å and none at 9.70 Å (0.1 μB on Cl)", "energy_meV_per_magnetic_atom": -7.9}, {"order": "spins opposed in none of the Cl1–Cl1 pairs at 8.72 Å and all at 9.70 Å (0.2 μB on Cl)", "energy_meV_per_magnetic_atom": -5.9}, {"order": "no moments", "energy_meV_per_magnetic_atom": 0}], "formation_energy_with_spin_orbit_eV_per_atom": -1.324, "band_gap_with_spin_orbit_eV": 0.0, "states_at_fermi_level_with_spin_orbit_per_eV_per_atom": 0.25, "dimensions_of_bonding": 3, "is_polar": false, "nearest_neighbours_Å": {"At–Cl": 2.6, "Cs–Cl": 3.51}, "neighbours": {"Cs": "9 Cl at 3.51 to 3.77 Å", "At": "3 Cl (1 at 2.60, 1 at 2.61 and 1 at 3.13 Å, the nearest two 174° apart)", "Cl1": "2 At at 3.13 Å (180° apart) and 4 Cs at 3.51 Å", "Cl2": "1 At at 2.61 Å and 4 Cs (2 at 3.55 and 2 at 3.77 Å)", "Cl3": "1 At at 2.60 Å and 3 Cs (1 at 3.59 and 2 at 3.60 Å)"}, "lowest_mixture_of_other_formulas": [{"formula": "CsAtCl2", "space_group": "R-3m", "share_of_atoms": 0.667, "formation_energy_eV_per_atom": -1.407, "structure_is_by_analogy": true}, {"formula": "CsAtCl4", "space_group": "C2/c", "share_of_atoms": 0.333, "formation_energy_eV_per_atom": -1.203, "structure_is_by_analogy": true}], "energy_above_that_mixture_meV_per_atom": 79}, "structure": {"cell": {"a": 19.848, "b": 4.334, "c": 8.716, "beta": 119.53}, "sites": [["Cs", "4i", 0.4169, 0, 0.1769], ["At", "4i", 0.1633, 0, 0.3379], ["Cl", "2a", 0, 0, 0], ["Cl", "4i", 0.0819, 0, 0.4992], ["Cl", "4i", 0.2295, 0, 0.1442]], "relaxed_in": "r²SCAN+rVV10", "before_relaxation": {"source": "a guess, made by putting other elements into another crystal's structure, with its cell estimated from like compounds, by learned potentials and a fit to DFT's volumes", "space_group": "C2/m", "cell": {"a": 19.766, "b": 4.521, "c": 8.786, "beta": 115.26}, "sites": [["Cs", "4i", 0.418, 0, 0.1745], ["At", "4i", 0.1626, 0, 0.3331], ["Cl", "2a", 0, 0, 0], ["Cl", "4i", 0.0841, 0, 0.504], ["Cl", "4i", 0.2234, 0, 0.1269]]}}, "notes_on_the_results": {"notes": ["Through its 3 Cl, At shares a corner with 1 At (At–Cl–At 180°). That count leaves out Cs.", "The relaxed crystal is itself among the listed phases, one built by analogy with a form of Cs₂I₂Cl₅.", "This is the lowest state found from seven collinear starts. The list's distances and energies, per magnetic atom, are from rougher runs with fewer k-points, on the structure relaxed from parallel spins. With the two compared states relaxed and with the full k-points, the lowest of them loses its moments. The atoms that count as magnetic here are all of the At and 1/5 of the Cl."]}, "run_times": {"relaxation_and_ground_state": ["The learned potential PET-MAD, first guess at the structure, which DFT may not use (9 atoms): 11 s on 4 vCPUs (AMD EPYC).", "Our DFT code, r²SCAN+rVV10 single point, 4 runs (9 atoms): from 18 s (64 k-points, light settings) to 85 s (24 k-points, spin-polarised) on 4 vCPUs (Intel Xeon), summing to 2.6 min.", "Our DFT code, r²SCAN+rVV10 single point, 7 runs (spin-polarised, light settings): from 14 s (9 atoms, 64 k-points) to 68 s (18 atoms, 40 k-points) on 16 vCPUs (Intel Xeon), summing to 4.7 min.", "Our DFT code, r²SCAN+rVV10 relaxation, unconverged (9 atoms, 135 k-points, spin-polarised, 30 steps): 9.0 min on 16 vCPUs (Intel Xeon).", "Our DFT code, r²SCAN+rVV10 relaxation, 6 runs: from 48 s (9 atoms, 135 k-points, spin-polarised, 2 steps) to 14 min (18 atoms, 216 k-points, spin-polarised, 5 steps) on 16 vCPUs, summing to 29 min.", "Our DFT code, r²SCAN+rVV10 single point with band energies (9 atoms, 135 k-points, bands at 204 k-points): 38 s on 16 vCPUs (Intel Xeon).", "Our DFT code, r²SCAN+rVV10 single point with density of states (9 atoms, 80 k-points, 640-point k-mesh for the density of states): 27 s on 16 vCPUs (Intel Xeon).", "Our DFT code, r²SCAN+rVV10+SOC single point with density of states (9 atoms, 80 k-points, 640-point k-mesh for the density of states): 5.3 min on 16 vCPUs (Intel Xeon).", "Together these used 13 vCPU-hours."]}}